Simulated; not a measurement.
{"material": "P6₃mc GaN(11-20) on I4₁/a SrZnF₄(001)", "family": "junctions of semiconductors and insulators", "design": {"substrate": "SrZnF4", "film": "GaN", "fit": 1}, "method": "One abrupt interface between two stoichiometric slabs in vacuum, at 0 K, with the film strained to the substrate. Indices are on the axes of each space group's standard setting. Each crystal was relaxed beforehand in r²SCAN+rVV10 in VASP. The learned potential PET-MAD ranked its faces and endings, and with D3 chose the arrangement, and but for magnetic metals and some other magnets set the film's thinning and inner displacements and each slab's far face, which DFT holds as they are. r²SCAN+rVV10 in our DFT code (PAW, 480 eV, dipole correction) relaxed up to 6 Å on each side of the interface, and the same atoms of each slab alone, for up to three pairs of endings. The values are those of the pair with the highest work of separation less the cost of its two cuts, which is the potential's less what the bare slabs gain in DFT. Band edges are those of the unstrained bulk crystals in HSE06, plus any spin–orbit shift from r²SCAN in VASP, lined up by the atoms' potentials in each slab's middle, and followed to the interface along any field there.", "check_against_measurements": {"summary": "The valence offsets were compared with published measurements on 103 pairs, whatever face was measured, and the conduction offsets on 40, many of them derived from measured gaps. They were 0.91 and 0.93 eV off (root mean square). Half of the valence offsets were within 0.38 eV, but 19 missed by over 1 eV, and the worst by 3.9 eV. Sorted afterwards, those with a face that is said to be made neutral by a partly filled plane, or with a warning of a field, did no better than predicting no change, and those with a gap of over 6 eV were about 1.2 eV off. The work and the dipole are unchecked. About a fifth of the library was added after this comparison: most of its magnets, ordered alloys and semimetals, every crystal of over 24 atoms, and those with Pr, Nd or a noble gas.", "properties": {"valence offset": {"bar": "missed, with a mean error in a change of 0.92 eV, against a bar of 0.35 and 1.76 for predicting no change", "least_change_taken_as_resolved": "0.95 eV"}, "conduction offset": {"bar": "missed, with a mean error in a change of 0.70 eV, against a bar of 0.35 and 1.42 for predicting no change", "least_change_taken_as_resolved": "0.95 eV"}}}, "known_limit": "Our DFT code often warns that a k-mesh, which is shifted off Γ, lacks the crystal's symmetry. For 107 bulk crystals with that warning, the HSE06 gaps were within 0.1 eV of VASP's. Its effect on the slabs is untested.", "warnings": ["Nothing tests how far the two crystals would react in time, or whether this interface could be grown. Other faces, endings or oxygen contents can give very different values."], "caution": "Some of these results are doubtful; see the notes after them.", "substrate": {"formula": "SrZnF4", "space_group": "I4_1/a", "lattice_lengths_A": [5.427, 5.427, 11.55], "face": "(001)", "cells_in_the_ending": 1, "outer_planes_before_relaxing": "F₂, SrZn at 1.0 Å, F₂ at 2.0 Å, F₂ at 2.9 Å", "on_the_relaxed_bare_face": "each element's outermost atom lies at a depth of 0.0 Å for F, 0.9 Å for Zn and 1.0 Å for Sr", "hse06_gap_eV": 7.66, "r2scan_rvv10_gap_without_spin_orbit_coupling_eV": 5.89, "spin_orbit_coupling_included": true, "bare_ionisation_energy_eV": 10.05, "bare_electron_affinity_eV": 2.4}, "film": {"formula": "GaN", "space_group": "P6_3mc", "lattice_lengths_A": [3.182, 3.182, 5.183], "face": "(11-20)", "cells_in_the_ending": 1, "outer_planes_before_relaxing": "Ga₂N₂, Ga₂N₂ at 1.6 Å", "on_the_relaxed_bare_face": "each element's outermost atom lies at a depth of 0.0 Å for N and 0.2 Å for Ga", "note": "The lattice lengths are the unstrained crystal's, and the bare levels the strained film's.", "hse06_gap_eV": 3.2, "r2scan_rvv10_gap_without_spin_orbit_coupling_eV": 2.32, "spin_orbit_coupling_included": true, "bare_ionisation_energy_eV": 6.66, "bare_electron_affinity_eV": 3.46}, "fit": "1 cell of GaN(11-20) on 1 of SrZnF₄(001), with [1-100] along [100], in 29.4 Å² and 90 atoms; the film is strained by +4.7% and −1.6% in the plane and −0.4% along its normal", "values": {"valence_offset_eV": 3.49, "conduction_offset_eV": -0.97, "work_of_separation_J_per_m2": 1.89, "shortest_distance_across_A": 1.92, "interface_dipole_eV": 0.1, "alignment": "straddling (type I), with the lower conduction edge in GaN and the higher valence edge in GaN"}, "standard_errors": {}, "definitions": {"valence_offset_eV": "The film's valence edge less the substrate's.", "conduction_offset_eV": "The film's conduction edge less the substrate's.", "work_of_separation_J_per_m2": "The energy to part the interface into two relaxed slabs, with the film still strained.", "shortest_distance_across_A": "The shortest distance between an atom of the substrate and one of the film.", "interface_dipole_eV": "How far joining raises the film's levels against the substrate's, from where a common vacuum level puts them."}, "search": ["the learned potential PET-MAD, with D3's dispersion, relaxed 32 placings, and has a work of separation of 1.82 J/m² for this one", "SrZnF₄ ends, before relaxing and in one cell of its face, in F₂, SrZn at 1.0 Å, F₂ at 2.0 Å, F₂ at 2.9 Å", "GaN ends, before relaxing and in one cell of its face, in Ga₂N₂, Ga₂N₂ at 1.6 Å"], "other_endings": [], "bonding": "shortest distance across 1.92 Å (Ga–F, the film's atom first); contacts within 1.17 times their covalent radii and 0.7 Å of both atoms' shortest: Ga–F 6.8 per nm² at 1.92 Å, N–Zn 3.4 per nm² at 2.00 Å, N–Sr 3.4 per nm² at 2.56 Å", "structure": {"cell_A": [[5.427, 0.0, 0.0], [0.0, 5.427, 0.0], [0.0, 0.0, 51.2]], "symbols": "F F Sr Zn F F F F Sr Zn F F F F Sr Zn F F F F Sr Zn F F F F Sr Zn F F F F Sr Zn F F F F Sr Zn F F Ga Ga N N Ga Ga N N Ga Ga N N Ga Ga N N Ga Ga N N Ga Ga N N Ga Ga N N Ga Ga N N Ga Ga N N Ga Ga N N Ga Ga N N Ga Ga N N", "substrate_atoms": 42, "positions_from_the_learned_potential_A": [[1.06, 4.15, 6.67], [4.37, 1.28, 6.67], [2.71, 2.71, 7.62], [5.43, 5.43, 7.57], [4.06, 4.49, 8.57], [1.38, 0.93, 8.57], [1.4, 3.59, 9.54], [4.04, 1.83, 9.53], [2.71, 5.42, 10.5], [5.43, 2.71, 10.51], [4.53, 4.09, 11.5], [0.9, 1.33, 11.5], [3.62, 1.35, 12.4], [1.8, 4.08, 12.4], [0.0, 0.0, 13.4], [2.71, 2.71, 13.4], [1.35, 1.8, 14.4], [4.08, 3.62, 14.4], [4.08, 0.91, 15.28], [1.35, 4.52, 15.28], [0.0, 2.71, 16.29], [2.71, 0.0, 16.29], [1.8, 1.37, 17.29], [3.62, 4.06, 17.29], [0.91, 4.06, 18.17], [4.52, 1.37, 18.17], [2.71, 2.71, 19.18], [0.0, 0.0, 19.18], [4.06, 4.52, 20.18], [1.37, 0.91, 20.18], [1.36, 3.65, 21.07], [4.01, 1.81, 21.08], [2.71, 5.42, 22.09], [5.4, 2.75, 22.0], [4.53, 4.07, 23.1], [0.82, 1.3, 22.92], [3.47, 1.43, 24.01], [1.86, 3.96, 24.07], [0.03, 0.1, 24.81], [3.01, 2.86, 25.25], [3.43, 4.87, 25.92], [5.22, 2.56, 25.7], [5.02, 0.39, 44.32], [3.6, 3.11, 44.32], [5.22, 2.22, 44.53], [3.41, 4.93, 44.53], [2.49, 0.25, 43.01], [0.71, 2.96, 43.01], [2.51, 2.26, 42.98], [0.69, 4.97, 42.98], [5.21, 0.26, 41.37], [3.41, 2.97, 41.36], [5.23, 2.27, 41.39], [3.39, 4.98, 41.39], [2.5, 0.26, 39.81], [0.69, 2.97, 39.81], [2.51, 2.26, 39.81], [0.69, 4.97, 39.81], [5.22, 0.26, 38.22], [3.4, 2.97, 38.22], [5.22, 2.26, 38.22], [3.4, 4.97, 38.22], [2.5, 0.26, 36.64], [0.69, 2.97, 36.64], [2.51, 2.26, 36.64], [0.69, 4.97, 36.64], [5.22, 0.26, 35.05], [3.4, 2.97, 35.05], [5.22, 2.26, 35.05], [3.4, 4.97, 35.05], [2.5, 0.26, 33.47], [0.69, 2.97, 33.47], [2.51, 2.26, 33.47], [0.69, 4.97, 33.47], [5.22, 0.26, 31.89], [3.4, 2.97, 31.88], [5.21, 2.26, 31.89], [3.41, 4.97, 31.9], [2.51, 0.25, 30.34], [0.69, 2.97, 30.32], [2.51, 2.26, 30.28], [0.69, 4.98, 30.33], [5.24, 0.25, 28.72], [3.41, 2.97, 28.68], [5.21, 2.25, 28.73], [3.43, 4.97, 28.77], [2.45, 0.31, 27.31], [0.75, 3.06, 27.28], [2.49, 2.24, 27.08], [0.74, 4.96, 27.21]], "relaxed_positions_A": [[1.06, 4.15, 6.67], [4.37, 1.28, 6.67], [2.71, 2.71, 7.62], [5.43, 5.43, 7.57], [4.06, 4.49, 8.57], [1.38, 0.93, 8.57], [1.4, 3.59, 9.54], [4.04, 1.83, 9.53], [2.71, 5.42, 10.5], [5.43, 2.71, 10.51], [4.53, 4.09, 11.5], [0.9, 1.33, 11.5], [3.62, 1.35, 12.4], [1.8, 4.08, 12.4], [0.0, 0.0, 13.4], [2.71, 2.71, 13.4], [1.35, 1.8, 14.4], [4.08, 3.62, 14.4], [4.08, 0.91, 15.28], [1.35, 4.52, 15.28], [0.0, 2.71, 16.29], [2.71, 0.0, 16.29], [1.8, 1.37, 17.29], [3.62, 4.06, 17.29], [0.91, 4.06, 18.17], [4.52, 1.37, 18.17], [2.71, 2.71, 19.18], [0.0, 0.0, 19.18], [4.06, 4.52, 20.18], [1.37, 0.91, 20.18], [1.35, 3.65, 21.05], [4.03, 1.81, 21.07], [2.71, 5.41, 22.09], [5.4, 2.74, 22.02], [4.52, 4.07, 23.09], [0.83, 1.29, 22.92], [3.49, 1.44, 23.98], [1.84, 3.95, 24.04], [0.03, 0.1, 24.8], [3.02, 2.86, 25.24], [3.41, 4.87, 25.88], [5.22, 2.57, 25.68], [5.02, 0.4, 44.31], [3.6, 3.11, 44.31], [5.21, 2.22, 44.52], [3.41, 4.93, 44.52], [2.48, 0.25, 43.0], [0.71, 2.96, 43.0], [2.5, 2.26, 42.97], [0.69, 4.97, 42.97], [5.21, 0.26, 41.36], [3.41, 2.98, 41.35], [5.23, 2.27, 41.38], [3.39, 4.98, 41.38], [2.5, 0.26, 39.8], [0.69, 2.97, 39.8], [2.51, 2.26, 39.79], [0.69, 4.98, 39.8], [5.22, 0.26, 38.21], [3.4, 2.97, 38.21], [5.22, 2.26, 38.21], [3.4, 4.98, 38.21], [2.5, 0.26, 36.63], [0.69, 2.97, 36.63], [2.51, 2.26, 36.63], [0.69, 4.98, 36.63], [5.22, 0.26, 35.04], [3.4, 2.97, 35.04], [5.22, 2.26, 35.04], [3.4, 4.98, 35.04], [2.5, 0.26, 33.46], [0.69, 2.97, 33.46], [2.51, 2.26, 33.46], [0.69, 4.98, 33.46], [5.22, 0.26, 31.88], [3.4, 2.97, 31.86], [5.21, 2.26, 31.88], [3.4, 4.97, 31.89], [2.51, 0.25, 30.32], [0.69, 2.97, 30.31], [2.51, 2.26, 30.27], [0.69, 4.98, 30.32], [5.23, 0.25, 28.7], [3.41, 2.97, 28.66], [5.21, 2.26, 28.71], [3.43, 4.97, 28.75], [2.44, 0.31, 27.29], [0.75, 3.07, 27.26], [2.48, 2.24, 27.06], [0.74, 4.96, 27.19]], "largest_force_eV_per_A": 0.072}, "notes_on_the_results": {"warnings": ["The joined cell has rearranged, moving an atom of F in SrZnF₄ by 3.1 Å, and another search could end elsewhere."]}, "run_times": ["structure search with the learned potential PET-MAD and D3 (90 atoms): 238 s on 16 vCPUs (AMD EPYC).", "r²SCAN+rVV10 potentials and edges of a bulk crystal in our DFT code, 2 runs (4 to 12 atoms): 6 to 11 s each on 16 vCPUs (Intel Xeon).", "HSE06 band edges of a bulk crystal in our DFT code, 2 runs (4 to 12 atoms): 9 to 19 s each on 16 vCPUs (AMD EPYC, Intel Xeon).", "r²SCAN+rVV10 relaxation of a slab in our DFT code, 3 runs (42 to 90 atoms): 37 to 178 s each on 16 vCPUs (AMD EPYC).", "r²SCAN+rVV10 single point of a slab in our DFT code, 3 runs (42 to 90 atoms): 19 to 71 s each on 16 vCPUs (AMD EPYC)."]}